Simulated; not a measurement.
{"formula": "Ba5Ga2As", "space_group": "I4/mcm", "property": "Bader charges", "method": {"name": "r²SCAN, with Bader's analysis of the density", "program": "our DFT code", "known_error": "In our tests on over 100 crystals, our DFT code's and VASP's mean charges of an element differed by 0.01 e in the median, and by about 0.3 e at most, in perchlorates, where our DFT code's match a calculation with all the electrons."}, "notes": ["A Bader charge is not an oxidation state: in a salt it's usually smaller, and in an alloy it also counts how the atoms share the space.", "Our own script averages the atoms' charges, and gives any maximum of the density on a bond between two like atoms of a non-metal or metalloid to those atoms.", "Electrons between the atoms, as in an electride, count as an atom's unless the density has a maximum there."], "caution": "The crystal's structure or ground state is in some doubt; see the notes after the results.", "structure": {"cell": {"a": 8.746, "c": 16.024}, "sites": [["Ba", "4c", 0, 0, 0], ["Ba", "16l", 0.1805, 0.6805, 0.1473], ["Ga", "8h", 0.3978, 0.8978, 0], ["As", "4a", 0, 0, 0.25]], "relaxed_in": "r²SCAN", "starting_structure": "a guess, made by putting other elements into a known structure and scaling its cell"}, "values": {"mean_charges_e": {"Ba": 1.01, "Ga": -1.49, "As": -1.98}, "mean_basin_volumes_Å3": {"Ba": 34.6, "Ga": 40.7, "As": 49.9}, "electrons_outside_the_atoms_per_formula_unit": 0.09}, "ground_state": {"method": "r²SCAN", "program": "our DFT code", "energy_above_hull_meV_per_atom": 35, "magnetic_order": "ferromagnetic", "kind_of_order_is_decided_in_this_method": false}, "notes_on_the_results": {"notes": ["The density has maxima away from the nuclei, whose 0.09 electrons per formula unit belong to no atom.", "The remaining notes are on the crystal's structure and ground state.", "The magnetic order is undecided, since the lowest states are too close to rank with confidence. DFT often gives a metal weak moments that the real one lacks, so this one's may not be real."]}, "run_times": {"this_property": ["Our DFT code, r²SCAN single point with Bader charges, 2 runs (16 atoms, 147 k-points, spin-polarised): 66 to 69 s each on 16 vCPUs."]}}